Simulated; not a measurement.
{"formula": "GaVSe3", "space_group": "Pnma", "property": "a calculation that gave no result", "of": {"calculation": "magnetocrystalline anisotropy", "settings": {"functional": "r2SCAN", "self-consistent": false}}, "method": {"name": "magnetocrystalline anisotropy, for the crystal as relaxed in r²SCAN", "program": "dft"}, "notes": ["The remaining notes are on the crystal's structure and ground state.", "r²SCAN can choose the wrong magnetic order, or give one to a crystal that really has none."], "caution": "The crystal's structure or ground state is in some doubt; see the notes after the results.", "structure": {"cell": {"a": 10.257, "b": 3.702, "c": 12.777}, "sites": [["Ga", "4c", 0.2307, 0.25, 0.2044], ["V", "4c", 0.4021, 0.25, 0.8866], ["Se", "4c", 0.2699, 0.25, 0.3896], ["Se", "4c", 0.4144, 0.25, 0.6792], ["Se", "4c", 0.4207, 0.25, 0.0922]], "relaxed_in": "r²SCAN", "starting_structure": "a guess, made by putting other elements into another crystal's structure, and relaxing or resizing it with learned potentials"}, "ground_state": {"method": "r²SCAN", "program": "dft", "energy_above_hull_meV_per_atom": 18, "magnetic_order": "antiferromagnetic", "kind_of_order_is_decided_in_this_method": false}, "notes_on_the_results": {"notes": ["The anisotropy is not settled, since the spins' response to spin–orbit coupling comes out unstable. An unstable response may be the method's fault, or the calculated collinear order may be no minimum.", "The remaining notes are on the crystal's structure and ground state.", "The magnetic order is undecided, since the lowest states are too close to rank with confidence.", "Calculated moments can open a gap as narrow as this crystal's in one that is really a metal, as r²SCAN's do in TaSe₂, though a real gap may also be wider."]}, "run_times": {"this_calculation": ["r²SCAN single point with force-theorem magnetic anisotropy, stopped by an error, 3 runs (20 atoms, 108 k-points, spin-polarised): 3.2 to 13 min each on 16 vCPUs (AMD EPYC), summing to 20 min."]}}